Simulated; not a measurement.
{"title": "Diffusion of Pd through θ-TaN, as an interstitial", "series": ["Guests in θ-TaN, between the sites", "Pd in conducting nitrides, between the sites"], "method": "Plane-wave PAW DFT in our DFT code, in a neutral periodic cell of the ideal crystal, of fixed size, at 0 K, with no zero-point energy or spin–orbit coupling. The learned potential PET-OMat-S 1.0 proposed starting structures, and gives none of the values. r²SCAN relaxed them with quicker settings: a 2×2×2 k-mesh, a smearing of 0.2 eV, coarser grids, larger cores for a host's late metals, and plane waves that fade out around 390 eV. r²SCAN's energies are single points at those structures, on a 6×6×6 mesh (interpolated from a coarser one) with that cutoff at 510 eV and a search for lower electronic and magnetic states, and are extrapolated from a smearing of 0.1 eV to none. PBEsol, RPBE and optB86b-vdW gave single points on the coarse mesh, with spin only where r²SCAN has moments and with those structures stretched to each one's own lattice, and take r²SCAN's correction for the mesh. Tantalum has 13 valence electrons.", "search": "The potential found 12 forms and tried 103 paths between them. r²SCAN then made 19 relaxations, screened the saddles that could matter by single points, and made 14 climbing-image elastic bands, from bent starts. No saddle's vibrations were calculated. The search lets the guest push out a host atom that stays near, but adds no other defect to the ideal crystal. This is diffusion through the perfect lattice, while in a real film grain boundaries are often much faster.", "definitions": "The migration barrier is the highest saddle of the lowest path found on which the guest can travel without end, over the defect's lowest form. The highest saddle over the guest's own element is the solution energy plus the barrier. The guest comes from face-centred cubic Pd. A relaxation volume is by how much the defect would swell the crystal at a fixed shape (which the bulk modulus also assumes), and directions are on the conventional cell's three axes.", "known_errors": "Interstitials' barriers in compounds haven't been checked against measurements. In tests, a final mesh 1.6 times as dense moved 9 barriers by 0.01 eV on average (0.4% of their size, and 0.03 eV at most), and 21 vacancies' formation energies by 0.03 eV on average (1.4% of their size, and 0.13 eV at most). Cells of twice the size moved 14 barriers by 0.09 eV on average (3.0% of their size, and 0.39 eV at most), and 12 vacancies' formation energies by 0.07 eV on average (2.3% of their size, and 0.29 eV at most). VASP in our DFT code's place moved 7 barriers by 0.01 eV on average (0.3% of their size, and 0.02 eV at most), and 4 vacancies' formation energies by 0.01 eV on average (0.3% of their size, and 0.02 eV at most). The search can miss a lower path or form. Of 53 routes that a test searched again, twice as hard and with other potentials, 4 ended with a saddle or a resting form over 0.1 eV lower, and 2 with one that much higher, by up to 23% of the barrier. ", "host": {"name": "θ-TaN", "structure": "WC type", "space_group": "P-6m2 (187)", "r²SCAN lattice constants, Å": [2.936, 2.936, 2.885], "r²SCAN bulk modulus, GPa": 357, "supercell": "128 sites, at least 11.54 Å from their images", "formation energy, eV per atom": {"r²SCAN": -1.33, "PBEsol": -1.33, "RPBE": -0.94, "optB86b-vdW": -1.33}, "r²SCAN mean Bader charges, e": {"Ta": 1.66, "N": -1.66}, "r²SCAN chemical potentials, in eV from the pure elements'": {"Ta-rich": {"Ta": 0.0, "N": -2.65}, "N-rich": {"Ta": -2.65, "N": 0.0}}}, "values": {"migration barrier, eV": {"r²SCAN": 2.36, "PBEsol": 2.12, "RPBE": 2.05, "optB86b-vdW": 2.21}, "solution energy, eV": {"r²SCAN": 12.15, "PBEsol": 11.98, "RPBE": 11.34, "optB86b-vdW": 11.77}, "highest saddle over the guest's own element, eV": {"r²SCAN": 14.5, "PBEsol": 14.1, "RPBE": 13.38, "optB86b-vdW": 13.98}, "directions": "That barrier is for travel within the (0 0 1) plane or any equivalent.", "migration barrier in all three dimensions (an upper bound), eV": {"r²SCAN": 3.66, "PBEsol": 3.85, "RPBE": 3.83, "optB86b-vdW": 3.82}, "with the guest never resting on a host atom's site": {"lowest such form over the lowest of all, eV": {"r²SCAN": 0.25, "PBEsol": 0.03, "RPBE": 0.3, "optB86b-vdW": 0.19}, "migration barrier from that form, eV": {"r²SCAN": 2.98, "PBEsol": 2.77, "RPBE": 2.66, "optB86b-vdW": 2.74}}, "agreement": "r²SCAN, PBEsol, RPBE and optB86b-vdW put the migration barrier from 2.05 to 2.36 eV, a spread of 13% of r²SCAN's value."}, "rates": {"about": "Each is log₁₀ of a rate in s⁻¹, as ν exp(−E/kT) with that functional's energy. ν is 3.4 THz, the frequency in a sine-shaped well of the limiting hop's r²SCAN height, length and mass. That leaves out the entropy and the number of equivalent hops, which can add two or more decades, and an error of 0.1 eV is 0.75 decades at 400 °C.", "one interstitial's passages over the highest saddle": {"100 °C": {"r²SCAN": -19.3, "PBEsol": -16.1, "RPBE": -15.1, "optB86b-vdW": -17.4}, "400 °C": {"r²SCAN": -5.1, "PBEsol": -3.3, "RPBE": -2.8, "optB86b-vdW": -4.0}, "800 °C": {"r²SCAN": 1.5, "PBEsol": 2.6, "RPBE": 2.9, "optB86b-vdW": 2.1}}}, "the lowest form, in r²SCAN": {"form": "The guest is on a site of N, 0.05 Å from its centre. An atom of N (2.0 Å from the guest) lies off the sites, 1.88 Å from an atom of Ta.", "guest's nearest atoms' distances, Å": {"N": [2.02], "Ta": [2.39, 2.41, 2.41, 2.41, 2.45, 2.45]}, "guest's Bader charge, e": -0.8, "guest's Bader volume, Å³": 14.1, "guest's moment, μB": 0.0, "relaxation volume, Å³": 25.4, "atoms around the guest (x y z from it, Å)": "N 1.34 -0.77 1.30; Ta -1.62 0.93 1.49; Ta 1.57 0.94 -1.57; Ta -0.03 -1.83 -1.57; Ta -1.59 0.91 -1.57; Ta 1.59 1.07 1.52; Ta -0.14 -1.92 1.52; N -0.03 0.01 -2.98; N 1.50 2.60 -0.04; N -1.54 2.58 -0.03; N -3.01 0.04 -0.03; N -0.14 0.07 3.01; N -1.51 -2.60 -0.04; N 3.04 0.09 -0.14; N 1.44 -2.69 -0.14"}, "the highest saddle, in r²SCAN": {"on a hop in which": "the guest moves 1.72 Å, an atom of Ta moves 1.47 Å and an atom of Ta moves 1.08 Å", "guest's nearest atoms' distances, Å": {"N": [1.94, 1.96], "Ta": [2.3, 2.34, 2.51]}, "guest's Bader charge, e": -0.33, "guest's Bader volume, Å³": 13.2, "guest's moment, μB": 0.0, "relaxation volume, Å³": 28.3, "atoms around the guest (x y z from it, Å)": "N 1.88 -0.11 -0.48; N -1.90 -0.08 -0.50; Ta -0.05 1.11 -2.01; Ta -0.04 1.12 2.06; Ta 1.56 -1.70 1.00; Ta -1.60 -1.69 0.99; N -0.02 -2.56 -0.47; N -0.03 2.79 -0.62; Ta 1.48 -1.62 -1.90; Ta -1.53 -1.62 -1.90; N 1.66 -0.05 2.44; N -1.72 -0.06 2.41; Ta 2.95 0.90 0.99; Ta -3.00 0.91 0.98; N -0.02 -2.49 2.42"}, "path": {"about": "Energies here are r²SCAN's with the quicker settings, over form A, which is the lowest with the final ones. These hops can be repeated without end, and each round advances the guest by 2.94 Å along [1 1 0] on average.", "forms": {"A": {"energy, eV": 0.0, "form": "The guest is on a site of N, 0.05 Å from its centre. An atom of N (2.0 Å from the guest) lies off the sites, 1.88 Å from an atom of Ta."}, "B": {"energy, eV": 0.16, "form": "The guest lies off the sites, 1.61 Å from the nearest."}, "C": {"energy, eV": 1.1, "form": "The guest is on a site of Ta, 0.6 Å from its centre. Empty or shared site: Ta (3.5 Å from the guest). An atom of Ta (2.2 Å from the guest) lies off the sites, 1.99 Å from an atom of N. An atom of Ta (4.6 Å from the guest) lies off the sites, 1.92 Å from an atom of N."}}, "hops": [{"from": "B", "to": "C", "in which": "the guest moves 1.72 Å, an atom of Ta moves 1.47 Å and an atom of Ta moves 1.08 Å", "top, eV": 2.33}, {"from": "C", "to": "B", "in which": "the guest moves 1.72 Å, an atom of Ta moves 1.47 Å and an atom of Ta moves 1.08 Å", "top, eV": 2.33}, {"from": "B", "to": "B", "in which": "an atom of N moves 0.56 Å", "top, eV": 0.21}]}, "run_times": ["r²SCAN relaxation of the perfect supercell, in our DFT code (128 atoms): 56 s on 16 vCPUs (AMD EPYC).", "r²SCAN single points at the full cutoff, on the fine mesh with a search for lower electronic states, and on the coarse mesh, in our DFT code, 4 runs (128 to 129 atoms): 532 to 2,607 s each on 16 vCPUs (AMD EPYC, Intel Xeon).", "single points in PBEsol, RPBE, optB86b-vdW, in our DFT code, 2 runs (128 to 129 atoms): 117 to 1,101 s each on 8 vCPUs (AMD EPYC, AMD EPYC 9755).", "relaxations of a reference crystal or molecule in each functional, in our DFT code, 8 runs (1 to 2 atoms): 5 to 23 s each on 8 vCPUs (AMD EPYC, Intel Xeon).", "a search for forms and paths with the learned potential PET-OMat-S 1.0, which only proposes structures (129 atoms): 1,256 s on 8 vCPUs (Intel Xeon).", "a stretch of the search for the lowest path, which is many r²SCAN relaxations and elastic bands, in our DFT code, 4 runs (129 atoms): 1,847 to 3,251 s each on 16 vCPUs (AMD EPYC, Intel Xeon).", "r²SCAN single points at the full cutoff, on the fine mesh with a search for lower electronic states, and on the coarse mesh, in our DFT code, 2 runs (129 atoms): 508 to 1,501 s each on 32 vCPUs (Intel Xeon)."]}